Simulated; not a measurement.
{"property": "segregation of a dopant, solute or vacancy to a planar fault", "host": "Mo", "host_structure": "bcc", "fault": "top of the slip by 1/2[1 -1 1] on (1 1 0)", "guest": "Cu on a site of Mo", "series": ["Guests on sites of Mo at the top of the slip by 1/2[1 -1 1] on (1 1 0) in bcc Mo"], "definition": "A segregation energy is that of the cell with the guest at a site, less that with it at the reference, 10.1 Å from the fault's middle. A negative one means that the fault binds the guest. The crystal has slipped by 0.50 of the vector, where its energy is highest, so a negative one lowers the barrier to slip.", "method": "r²SCAN, with plane waves and PAW, in a fixed periodic cell of 120 sites, in which the faults lie 22 Å apart and the guest 8.9 Å from its images. The learned potential PET-MAD, which knows no charge, relaxed 15 starts, with the guest or its neighbours pushed off each site. r²SCAN relaxed every atom, from each ideal site, keeping each start's symmetry, with each atomic plane's centre held sideways. The plane waves faded out smoothly about a cutoff of 450 eV, with Gaussian smearing of 0.2 eV, and energies are taken to zero width. It was relaxed on 4×3×1 k-points, and its energy is on 7×6×2 (generalised). The DFT code's search for lower electronic states ran on each final structure, on the coarser mesh, and included magnetic ones. PBEsol and RPBE repeated the main sites as single points on r²SCAN's structures, at 360 and 360 eV. The structures were scaled by 0.993 for PBEsol and 1.008 for RPBE, which brings the pure host to that functional's own volume. There is no spin–orbit coupling, and no vibration or temperature. Neighbours are listed out to 3.33 Å, or to 1.22 times the nearest one's distance if that is more.", "known_errors": "These segregation energies haven't been checked against measurements. Wider or longer cells, or denser k-meshes, moved the energies of ten substitutional solutes in nonmagnetic elemental metals by 0.005 eV (5%) on average, and at most by 0.02. Larger cells weren't tried in compounds. A search with three times the starts and no symmetry changed one of 13 cases drawn at random, none of them an interstitial, by over 0.01 eV. That was Ni in TiN, by 0.06, which can leave its site in several directions. A metal's expansion is an estimate, corrected by the finer mesh's stress and a guessed stiffness, and can differ by 0.05 Å from its relaxed structure's.", "segregation_energy_on_the_site_nearest_the_fault's_middle_eV": {"r2SCAN": -0.738, "PBEsol": -0.678, "RPBE": -0.65}, "agreement": "The methods agree on the sign. They span 0.088, or 13% of their mean size.", "sites": [{"height_ang": -1.21, "segregation_energy_eV": {"r2SCAN": -0.738, "PBEsol": -0.678, "RPBE": -0.65}, "r2SCAN": {"without_the_guest": {"neighbours_ang": "2 Mo at 2.723, 4 Mo at 2.729, 2 Mo at 2.787, 2 Mo at 3.145, 2 Mo at 3.151", "bader_charge_e": -0.01}, "neighbours_ang": "2 Mo at 2.673, 1 Mo at 2.728, 1 Mo at 2.733, 3 Mo at 2.747, 1 Mo at 2.753, 2 Mo at 3.034, 2 Mo at 3.075", "move_off_the_site_ang": 0.08, "bader_charge_e": -0.42, "segregation_on_the_coarser_mesh_eV": -0.747}}, {"height_ang": -3.44, "segregation_energy_eV": {"r2SCAN": -0.067, "PBEsol": -0.028, "RPBE": -0.034}, "r2SCAN": {"without_the_guest": {"neighbours_ang": "4 Mo at 2.723, 4 Mo at 2.729, 4 Mo at 3.146, 2 Mo at 3.151", "bader_charge_e": 0.0}, "neighbours_ang": "5 Mo at 2.744, 2 Mo at 2.750, 1 Mo at 2.754, 2 Mo at 3.046, 2 Mo at 3.099, 2 Mo at 3.112", "move_off_the_site_ang": 0.01, "bader_charge_e": -0.36, "segregation_on_the_coarser_mesh_eV": -0.079}}, {"height_ang": -5.66, "segregation_energy_eV": {"r2SCAN": 0.045}, "r2SCAN": {"without_the_guest": {"neighbours_ang": "2 Mo at 2.723, 6 Mo at 2.729, 2 Mo at 3.146, 4 Mo at 3.152", "bader_charge_e": 0.0}, "neighbours_ang": "2 Mo at 2.739, 5 Mo at 2.748, 1 Mo at 2.750, 2 Mo at 3.088, 2 Mo at 3.093, 2 Mo at 3.109", "move_off_the_site_ang": 0.01, "bader_charge_e": -0.36, "segregation_on_the_coarser_mesh_eV": 0.043}}, {"height_ang": -7.89, "segregation_energy_eV": {"r2SCAN": 0.009}, "r2SCAN": {"without_the_guest": {"neighbours_ang": "8 Mo at 2.729, 6 Mo at 3.151", "bader_charge_e": 0.0}, "neighbours_ang": "6 Mo at 2.746, 2 Mo at 2.750, 4 Mo at 3.095, 2 Mo at 3.106", "move_off_the_site_ang": 0.0, "bader_charge_e": -0.36, "segregation_on_the_coarser_mesh_eV": -0.003}}, {"height_ang": -10.11, "role": "the reference", "stands_at_eV": 0.0, "r2SCAN": {"without_the_guest": {"neighbours_ang": "8 Mo at 2.729, 6 Mo at 3.151", "bader_charge_e": 0.0}, "neighbours_ang": "7 Mo at 2.747, 1 Mo at 2.751, 3 Mo at 3.094, 1 Mo at 3.097, 2 Mo at 3.107", "move_off_the_site_ang": 0.0, "bader_charge_e": -0.36}}], "change_in_the_fault's_energy_for_each_percent_of_those_sites_mJ_per_m2": {"about": "It's an estimate for dilute guests spread at random, with no segregation. One part sums the energies on the 6 atomic planes of Mo nearest the fault, and is uncertain by about 1.2, from the reference alone. The other is from the fault's own stress, as each per cent changes the lattice by −0.065%, taken as alike along all axes.", "r2SCAN": -36.1, "its_parts": {"from_the_sites": -34.7, "from_the_lattice": -1.4}}, "relaxation_volume_at_the_reference_from_the_cell's_pressure_r2SCAN_ang3": -3.1, "clean_fault_r2SCAN": {"energy_mJ_per_m2": 1555, "expansion_along_the_normal_ang": 0.18, "volume_for_each_site_ang3": 15.77}, "perfect_crystal_r2SCAN": {"space_group": "Im-3m (229)", "unstrained_cell_to_which_the_indices_refer": {"a_ang": 3.151, "b_ang": 3.151, "c_ang": 3.151, "alpha": 90.0, "beta": 90.0, "gamma": 90.0}, "bulk_modulus_at_fixed_shape_and_sites_GPa": 272}, "structures_r2SCAN": {"about": "The atoms are those nearest the guest, in Å from it, with z along the fault's normal.", "cell_ang": [[7.277, -5.145, 0.0], [1.819, 10.291, 0.0], [0.455, -1.286, 22.457]], "at_a_height_of_-1.21_ang": ["Cu 0.000 0.000 0.000", "Mo 0.918 1.301 -2.147", "Mo -0.925 -1.299 -2.147", "Mo 2.726 -0.010 0.117", "Mo -2.730 0.011 0.119", "Mo -0.930 2.584 0.086", "Mo 1.346 -0.019 2.395", "Mo 0.924 -2.587 0.084", "Mo -1.353 0.027 2.398", "Mo 1.780 -1.259 -2.109", "Mo -1.783 1.260 -2.109", "Mo 1.768 2.515 0.074", "Mo -1.775 -2.510 0.076", "Mo -0.475 -2.608 2.526", "Mo 0.469 2.613 2.525", "Mo 2.265 -2.537 2.484", "Mo -2.270 2.542 2.490", "Mo -0.002 0.001 -4.367", "Mo 3.640 1.283 -2.133", "Mo 0.003 -3.860 -2.133", "Mo -0.009 3.863 -2.133", "Mo -3.646 -1.279 -2.134", "Mo 3.638 -2.568 0.050", "Mo 3.181 2.570 2.492", "Mo -3.183 -2.574 2.495", "Mo 4.089 0.011 2.514", "Mo 0.449 -1.275 4.694", "Mo -0.454 1.276 4.693"], "at_the_reference": ["Cu 0.000 0.000 0.000", "Mo 0.916 1.296 -2.240", "Mo 0.916 1.295 2.241", "Mo -0.921 2.587 0.004", "Mo 2.747 -0.005 0.001", "Mo 0.917 -2.589 0.003", "Mo -0.921 -1.300 -2.239", "Mo -0.919 -1.298 2.243", "Mo -2.751 0.001 0.003", "Mo -1.787 1.263 -2.185", "Mo 1.786 -1.266 -2.185", "Mo 1.784 -1.267 2.191", "Mo -1.788 1.263 2.190", "Mo 1.793 2.535 0.002", "Mo -1.795 -2.539 0.003", "Mo -0.001 -0.002 -4.449", "Mo -0.005 3.860 -2.220", "Mo 3.640 1.282 -2.222", "Mo 3.641 1.282 2.226", "Mo -0.005 3.860 2.225", "Mo -3.643 -1.285 -2.221", "Mo 0.003 -3.863 -2.221", "Mo 3.637 -2.574 0.004", "Mo -0.002 -0.002 4.457", "Mo 0.003 -3.863 2.225", "Mo -3.644 -1.285 2.226"]}, "run_times": ["r²SCAN relaxation of the perfect crystal, in the DFT code (1 atoms): 13 s on 8 vCPUs (AMD EPYC).", "r²SCAN single points of the perfect crystal, in the DFT code (10 atoms): 82 s on 8 vCPUs (AMD EPYC).", "r²SCAN relaxations and single points along a slip, in the DFT code (10 atoms): 1,217 s on 16 vCPUs (AMD EPYC).", "a search of a guest's sites and forms on the learned potential PET-MAD (120 atoms): 56 s on 16 vCPUs (AMD EPYC).", "r²SCAN runs of the wide cell without a guest, in the DFT code, 2 runs (120 atoms): 486 to 1,211 s each on 16 vCPUs (AMD EPYC, Intel Xeon).", "r²SCAN relaxation and single point of a guest at one site, in the DFT code, 5 runs (120 atoms): 2,038 to 2,510 s each on 16 vCPUs (AMD EPYC, Intel Xeon).", "PBEsol search for the perfect crystal's volume, in the DFT code (1 atoms): 5 s on 8 vCPUs (AMD EPYC).", "PBEsol single points on r²SCAN's structures, in the DFT code, 3 runs (120 atoms): 739 to 1,091 s each on 16 vCPUs (AMD EPYC).", "RPBE search for the perfect crystal's volume, in the DFT code (1 atoms): 6 s on 8 vCPUs (AMD EPYC).", "RPBE single points on r²SCAN's structures, in the DFT code, 3 runs (120 atoms): 756 to 898 s each on 16 vCPUs (AMD EPYC, Intel Xeon)."]}